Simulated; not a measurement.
{"formula": "La5ZnSn2", "space_group": "I4/mcm", "property": "Bader charges", "method": {"name": "r²SCAN, with Bader's analysis of the density", "program": "our DFT code", "known_error": "In our tests on over 100 crystals, our DFT code's and VASP's mean charges of an element differed by 0.01 e in the median, and by about 0.3 e at most, in perchlorates, where our DFT code's match a calculation with all the electrons."}, "notes": ["Sites are numbered by element in the order of the structure's list, and are given only where an element's atoms differ by 0.05 e or more.", "A Bader charge is not an oxidation state: in a salt it's usually smaller, and in an alloy it also counts how the atoms share the space.", "Our own script averages the atoms' charges, and gives any maximum of the density on a bond between two like atoms of a non-metal or metalloid to those atoms.", "Electrons between the atoms, as in an electride, count as an atom's unless the density has a maximum there.", "The values leave out spin–orbit coupling."], "caution": "The crystal's structure or ground state is in some doubt; see the notes after the results.", "structure": {"cell": {"a": 8.739, "c": 13.204}, "sites": [["La", "4c", 0, 0, 0], ["La", "16l", 0.1681, 0.6681, 0.1566], ["Zn", "4a", 0, 0, 0.25], ["Sn", "8h", 0.3687, 0.8687, 0]], "relaxed_in": "r²SCAN", "starting_structure": "a guess, made by putting other elements into a known structure and scaling its cell"}, "values": {"mean_charges_e": {"La": 0.98, "Zn": -1.6, "Sn": -1.65}, "charges_of_unlike_sites_e": {"La1": 1.17, "La2": 0.93}, "mean_basin_volumes_Å3": {"La": 28.2, "Zn": 34.7, "Sn": 38.0}}, "ground_state": {"method": "r²SCAN", "program": "our DFT code", "energy_above_hull_meV_per_atom": 83, "magnetic_order": "ferromagnetic", "kind_of_order_is_decided_in_this_method": false}, "notes_on_the_results": {"notes": ["The remaining notes are on the crystal's structure and ground state.", "The crystal's relaxation moved far from the starting structure.", "The magnetic order is undecided, since a rougher run with opposed spins, which are slight within the atomic spheres, ended near or below parallel spins and wasn't followed up. DFT often gives a metal weak moments that the real one lacks, so this one's may not be real."]}, "run_times": {"this_property": ["Our DFT code, r²SCAN single point with Bader charges (16 atoms, 200 k-points, spin-polarised): 61 s on 16 vCPUs (Intel Xeon)."]}}